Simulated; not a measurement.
{"series": "Ag clusters on Ru(0001), with a full layer of H in fcc hollows", "what_changes": "the number of atoms", "about": "These values are gathered from the members' own records, and the series may have further members that aren't given here. A pair of members is compared in the methods that have both. The methods disagree on it if two put it in opposite orders, each by more than any stated margin, and it's otherwise too close to tell if one is within that margin. Signs are counted likewise. A percentage is null where the mean size is within the margin. Agreement between methods doesn't show that they're right.", "quantities": [{"quantity": "heaped less flat, for the whole cluster (positive if flat is lower), in eV", "methods_and_checks": ["Slab DFT in our DFT code, on the lowest flat and heaped clusters that a search with learned potentials and DFT found. Each semilocal method relaxed those, and any hybrid's or VASP's values are single points. A positive binding is a gain. One that breaks or much stretches a bond of the slab counts as reacted, and is used only where no other was found, or where most clusters react. A cluster is heaped if an atom sits on top of others, or stands over 1.2 Å above one and clearly further from the slab, so an upright one counts. Any other is called flat, and can be tilted, puckered or even three-dimensional. Either may be a saddle. This method missed our own marks against measurements. In r²SCAN+rVV10, dimers' binding on metals had a median error of 47% (0.09 eV; always guessing the measured median gives 34%), too strong in 6 of 14, with the right sign in 10 of 11 changes over 0.1 eV. Lone atoms' binding, nearly all on metals, had a median error of 26% (0.53 eV; always guessing the measured median gives 15%), too strong in 21 of 26, with the right sign in 48 of 62 changes over 0.1 eV. Whether the flat cluster of six is the lower gave the observed wetting in 50 of 59 pairs, and wrongly said 'wets' in 9 and 'does not wet' in 0, while guessing that metals alone are wetted gets 50. No nitride, silica or passivated face was among these. The search can miss a form's lowest cluster, and the slab, its mesh or a sheet's cell can be too small. A search of twice the effort from another seed, on 25 random pairs whose surface mostly stays intact, ended over 0.1 eV lower for 8 of 129 structures and as much higher for 1 (by at most 1.2 eV, or 11% of that one's binding against free atoms). It found 6 forms that the first hadn't, and missed 3. With a denser mesh (and a metal one layer thicker) or a wider sheet, the binding per atom of 12 clusters of four against free atoms moved by at most 0.09 eV (2%). Heaped less flat moved by at most 0.11 eV (10% of its mean size), but for one case whose new search missed the lowest heap, by 2.0 eV."], "members": [{"member": "2 atoms", "r²SCAN+rVV10": 0.98, "RPBE": 0.27, "PBEsol": 0.95}, {"member": "3 atoms", "r²SCAN+rVV10": 0.29, "RPBE": -0.27, "PBEsol": 0.31}, {"member": "4 atoms", "r²SCAN+rVV10": -0.2, "RPBE": -0.53, "PBEsol": -0.22}, {"member": "5 atoms", "r²SCAN+rVV10": -0.12, "RPBE": -0.4, "PBEsol": -0.13}, {"member": "6 atoms", "r²SCAN+rVV10": -0.1, "RPBE": -0.37, "PBEsol": -0.15}], "agreement": {"margin": 0.05, "all methods": {"on_each_member's_sign": {"agree": 4, "disagree": 1}, "on_each_pair's_order": {"agree": 9, "disagree": 0, "too_close_to_tell": 1}}, "RPBE against r²SCAN+rVV10": {"on_each_member's_sign": {"agree": 4, "disagree": 1}, "on_each_pair's_order": {"agree": 9, "disagree": 0, "too_close_to_tell": 1}, "mean_difference": -0.43, "mean_absolute_difference_as_percent_of_the_mean_size": 127.2, "mean_absolute_difference_in_changes_between_members_as_percent_of_their_mean_size": 41.9}, "PBEsol against r²SCAN+rVV10": {"on_each_member's_sign": {"agree": 5, "disagree": 0}, "on_each_pair's_order": {"agree": 9, "disagree": 0, "too_close_to_tell": 1}, "mean_difference": -0.018, "mean_absolute_difference_as_percent_of_the_mean_size": 7.7, "mean_absolute_difference_in_changes_between_members_as_percent_of_their_mean_size": 5.8}}}, {"quantity": "binding of the last atom, against a lone adatom, in eV", "methods_and_checks": ["Slab DFT in our DFT code, on the lowest flat and heaped clusters that a search with learned potentials and DFT found. Each semilocal method relaxed those, and any hybrid's or VASP's values are single points. A positive binding is a gain. One that breaks or much stretches a bond of the slab counts as reacted, and is used only where no other was found, or where most clusters react. A cluster is heaped if an atom sits on top of others, or stands over 1.2 Å above one and clearly further from the slab, so an upright one counts. Any other is called flat, and can be tilted, puckered or even three-dimensional. Either may be a saddle. This method missed our own marks against measurements. In r²SCAN+rVV10, dimers' binding on metals had a median error of 47% (0.09 eV; always guessing the measured median gives 34%), too strong in 6 of 14, with the right sign in 10 of 11 changes over 0.1 eV. Lone atoms' binding, nearly all on metals, had a median error of 26% (0.53 eV; always guessing the measured median gives 15%), too strong in 21 of 26, with the right sign in 48 of 62 changes over 0.1 eV. Whether the flat cluster of six is the lower gave the observed wetting in 50 of 59 pairs, and wrongly said 'wets' in 9 and 'does not wet' in 0, while guessing that metals alone are wetted gets 50. No nitride, silica or passivated face was among these. The search can miss a form's lowest cluster, and the slab, its mesh or a sheet's cell can be too small. A search of twice the effort from another seed, on 25 random pairs whose surface mostly stays intact, ended over 0.1 eV lower for 8 of 129 structures and as much higher for 1 (by at most 1.2 eV, or 11% of that one's binding against free atoms). It found 6 forms that the first hadn't, and missed 3. With a denser mesh (and a metal one layer thicker) or a wider sheet, the binding per atom of 12 clusters of four against free atoms moved by at most 0.09 eV (2%). Heaped less flat moved by at most 0.11 eV (10% of its mean size), but for one case whose new search missed the lowest heap, by 2.0 eV."], "members": [{"member": "2 atoms", "r²SCAN+rVV10": 0.21, "RPBE": 0.13, "PBEsol": 0.26}, {"member": "3 atoms", "r²SCAN+rVV10": 0.69, "RPBE": 0.77, "PBEsol": 0.7}, {"member": "4 atoms", "r²SCAN+rVV10": 0.66, "RPBE": 0.58, "PBEsol": 0.64}, {"member": "5 atoms", "r²SCAN+rVV10": 0.44, "RPBE": 0.21, "PBEsol": 0.44}, {"member": "6 atoms", "r²SCAN+rVV10": 0.49, "RPBE": 0.3, "PBEsol": 0.48}], "agreement": {"margin": 0.05, "all methods": {"on_each_member's_sign": {"agree": 5, "disagree": 0}, "on_each_pair's_order": {"agree": 8, "disagree": 0, "too_close_to_tell": 2}}, "RPBE against r²SCAN+rVV10": {"on_each_member's_sign": {"agree": 5, "disagree": 0}, "on_each_pair's_order": {"agree": 8, "disagree": 0, "too_close_to_tell": 2}, "mean_difference": -0.1, "mean_absolute_difference_as_percent_of_the_mean_size": 26.5, "mean_absolute_difference_in_changes_between_members_as_percent_of_their_mean_size": 61.9}, "PBEsol against r²SCAN+rVV10": {"on_each_member's_sign": {"agree": 5, "disagree": 0}, "on_each_pair's_order": {"agree": 8, "disagree": 0, "too_close_to_tell": 2}, "mean_difference": 0.006, "mean_absolute_difference_as_percent_of_the_mean_size": 3.6, "mean_absolute_difference_in_changes_between_members_as_percent_of_their_mean_size": 13.6}}}, {"quantity": "energy per atom over the bulk metal, in eV", "methods_and_checks": ["Slab DFT in our DFT code, on the lowest flat and heaped clusters that a search with learned potentials and DFT found. Each semilocal method relaxed those, and any hybrid's or VASP's values are single points. A positive binding is a gain. One that breaks or much stretches a bond of the slab counts as reacted, and is used only where no other was found, or where most clusters react. A cluster is heaped if an atom sits on top of others, or stands over 1.2 Å above one and clearly further from the slab, so an upright one counts. Any other is called flat, and can be tilted, puckered or even three-dimensional. Either may be a saddle. This method missed our own marks against measurements. In r²SCAN+rVV10, dimers' binding on metals had a median error of 47% (0.09 eV; always guessing the measured median gives 34%), too strong in 6 of 14, with the right sign in 10 of 11 changes over 0.1 eV. Lone atoms' binding, nearly all on metals, had a median error of 26% (0.53 eV; always guessing the measured median gives 15%), too strong in 21 of 26, with the right sign in 48 of 62 changes over 0.1 eV. Whether the flat cluster of six is the lower gave the observed wetting in 50 of 59 pairs, and wrongly said 'wets' in 9 and 'does not wet' in 0, while guessing that metals alone are wetted gets 50. No nitride, silica or passivated face was among these. The search can miss a form's lowest cluster, and the slab, its mesh or a sheet's cell can be too small. A search of twice the effort from another seed, on 25 random pairs whose surface mostly stays intact, ended over 0.1 eV lower for 8 of 129 structures and as much higher for 1 (by at most 1.2 eV, or 11% of that one's binding against free atoms). It found 6 forms that the first hadn't, and missed 3. With a denser mesh (and a metal one layer thicker) or a wider sheet, the binding per atom of 12 clusters of four against free atoms moved by at most 0.09 eV (2%). Heaped less flat moved by at most 0.11 eV (10% of its mean size), but for one case whose new search missed the lowest heap, by 2.0 eV."], "members": [{"member": "2 atoms", "r²SCAN+rVV10": 1.07, "RPBE": 0.84, "PBEsol": 0.99}, {"member": "3 atoms", "r²SCAN+rVV10": 0.87, "RPBE": 0.6, "PBEsol": 0.8}, {"member": "4 atoms", "r²SCAN+rVV10": 0.78, "RPBE": 0.53, "PBEsol": 0.72}, {"member": "5 atoms", "r²SCAN+rVV10": 0.77, "RPBE": 0.57, "PBEsol": 0.71}, {"member": "6 atoms", "r²SCAN+rVV10": 0.76, "RPBE": 0.57, "PBEsol": 0.7}], "agreement": {"margin": 0.04, "all methods": {"on_each_member's_sign": {"agree": 5, "disagree": 0}, "on_each_pair's_order": {"agree": 5, "disagree": 0, "too_close_to_tell": 5}}, "RPBE against r²SCAN+rVV10": {"on_each_member's_sign": {"agree": 5, "disagree": 0}, "on_each_pair's_order": {"agree": 5, "disagree": 0, "too_close_to_tell": 5}, "mean_difference": -0.228, "mean_absolute_difference_as_percent_of_the_mean_size": 26.8, "mean_absolute_difference_in_changes_between_members_as_percent_of_their_mean_size": 29.2}, "PBEsol against r²SCAN+rVV10": {"on_each_member's_sign": {"agree": 5, "disagree": 0}, "on_each_pair's_order": {"agree": 7, "disagree": 0, "too_close_to_tell": 3}, "mean_difference": -0.066, "mean_absolute_difference_as_percent_of_the_mean_size": 7.8, "mean_absolute_difference_in_changes_between_members_as_percent_of_their_mean_size": 6.9}}}]}